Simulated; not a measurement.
{"series": "Adsorption of single atoms on zinc-blende ZnS(110), with one H₂S for each top Zn, a third of them split into SH and H", "what_changes": "the element", "about": "These values are gathered from the members' own records, and the series may have further members that aren't given here. A pair of members is compared in the methods that have both. The methods disagree on it if two put it in opposite orders, each by more than any stated margin, and it's otherwise too close to tell if one is within that margin. Signs are counted likewise. A percentage is null where the mean size is within the margin. Agreement between methods doesn't show that they're right.", "quantities": [{"quantity": "adsorption energy, in eV", "methods_and_checks": ["Plane-wave PAW DFT, with one adsorbate in a periodic slab's cell. A learned potential proposed the poses, r²SCAN+rVV10 relaxed the best, and the other functionals took its lowest structure, which they relaxed again on metals and left as it was elsewhere, so another form may be lower in them. Each value is for the lowest structure found in which the adsorbate stays whole, counted from the clean slab and the free adsorbate, and is negative for binding. A member that reacted in every start, or in effect in its lowest structure, is missing. Reactions weren't searched for and no barrier was calculated, so a member with no remark on a lower product may be only metastable too. Members can also differ in their cell, as each one's coverage shows, and unlike surfaces in their slab's thickness and in how fully they're ended."], "members": [{"member": "H", "note": "0.8 per nm²; H bonded to the surface's S at 1.35 Å, with 1 S–Zn bond of the slab opened, reaching below the outermost atoms; counted from a metastable form of the clean slab; its class is unchecked against measurements; its own record has a doubt. ", "r²SCAN+rVV10": -0.09, "rev-vdW-DF2": -0.28, "RPBE-D3": -0.13, "HSE06-D3": 0.11, "ωB97M-V": 0.22}, {"member": "N", "note": "0.8 per nm²; N bonded to the surface's S at 1.61 Å, reaching below the outermost atoms; counted from a metastable form of the clean slab; the search also met a lower product of a reaction, at -3.39 eV in r²SCAN+rVV10; its class is unchecked against measurements", "r²SCAN+rVV10": -2.11, "rev-vdW-DF2": -2.45, "RPBE-D3": -2.29, "HSE06-D3": -2.03, "ωB97M-V": -1.99}, {"member": "O", "note": "0.8 per nm²; O bonded to the surface's S at 1.57 Å, hydrogen-bonded, with 1 S–Zn bond of the slab opened, reaching below the outermost atoms; counted from a metastable form of the clean slab; its class is unchecked against measurements; its own record has a doubt. ", "r²SCAN+rVV10": -3.28, "rev-vdW-DF2": -3.52, "RPBE-D3": -3.14, "HSE06-D3": -3.06, "ωB97M-V": -3.12}, {"member": "F", "note": "0.8 per nm²; F bonded to the surface's Zn at 2.03 Å, reaching below the outermost atoms; counted from a metastable form of the clean slab; its class is unchecked against measurements; its own record has a doubt. ", "r²SCAN+rVV10": -1.99, "rev-vdW-DF2": -2.22, "RPBE-D3": -1.69, "HSE06-D3": -1.41}, {"member": "Cl", "note": "0.8 per nm²; Cl partly bonded to the surface's S at 2.63 Å, hydrogen-bonded; counted from a metastable form of the clean slab; the search also met a lower product of a reaction, at -1.84 eV in r²SCAN+rVV10; its class is unchecked against measurements", "r²SCAN+rVV10": -1.37, "rev-vdW-DF2": -1.44, "RPBE-D3": -1.26, "HSE06-D3": -1.28, "ωB97M-V": -1.02}], "agreement": {"margin": 0.05, "all methods": {"on_each_member's_sign": {"agree": 4, "disagree": 1}, "on_each_pair's_order": {"agree": 10, "disagree": 0}}, "rev-vdW-DF2 against r²SCAN+rVV10": {"on_each_member's_sign": {"agree": 5, "disagree": 0}, "on_each_pair's_order": {"agree": 10, "disagree": 0}, "mean_difference": -0.214, "mean_absolute_difference_as_percent_of_the_mean_size": 12.1, "mean_absolute_difference_in_changes_between_members_as_percent_of_their_mean_size": 8.3}, "RPBE-D3 against r²SCAN+rVV10": {"on_each_member's_sign": {"agree": 5, "disagree": 0}, "on_each_pair's_order": {"agree": 10, "disagree": 0}, "mean_difference": 0.066, "mean_absolute_difference_as_percent_of_the_mean_size": 8.7, "mean_absolute_difference_in_changes_between_members_as_percent_of_their_mean_size": 16.0}, "HSE06-D3 against r²SCAN+rVV10": {"on_each_member's_sign": {"agree": 4, "disagree": 1}, "on_each_pair's_order": {"agree": 10, "disagree": 0}, "mean_difference": 0.234, "mean_absolute_difference_as_percent_of_the_mean_size": 13.2, "mean_absolute_difference_in_changes_between_members_as_percent_of_their_mean_size": 15.9}, "ωB97M-V against r²SCAN+rVV10": {"on_each_member's_sign": {"agree": 3, "disagree": 1}, "on_each_pair's_order": {"agree": 6, "disagree": 0}, "mean_difference": 0.235, "mean_absolute_difference_as_percent_of_the_mean_size": 13.7, "mean_absolute_difference_in_changes_between_members_as_percent_of_their_mean_size": 8.1}}}]}